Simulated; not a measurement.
{"formula": "Ra3SiO5", "space_group": "I4/mcm", "property": "band gap", "method": {"name": "HSE06, without phonons or spin–orbit coupling, but for the values that name the coupling", "program": "our DFT code", "known_error": "In our tests on crystals other than halides to which it gave 4 to 6 eV, HSE06 missed 14 measured band gaps by 0.4 eV on average, nearly always too narrow, and 28 edges of absorption by as much, either way."}, "notes": ["The change that spin–orbit coupling makes to the gap is from HSE06 made self-consistent with it.", "The remaining notes are on the crystal's structure and ground state.", "Nearly all the compounds of Ra from which the hull is built are copies of like elements' compounds, so a missing competing phase is likelier than usual."], "caution": "The crystal's structure or ground state is in some doubt; see the notes after the results.", "structure": {"cell": {"a": 7.53, "c": 11.493}, "sites": [["Ra", "4a", 0, 0, 0.25], ["Ra", "8h", 0.1834, 0.6834, 0], ["Si", "4b", 0, 0.5, 0.25], ["O", "4c", 0, 0, 0], ["O", "16l", 0.1241, 0.6241, 0.3353]], "relaxed_in": "r²SCAN", "starting_structure": "a guess, made by putting other elements into another crystal's structure, with its cell estimated from like compounds, by learned potentials and a fit to DFT's volumes"}, "values": {"band_gap_eV": 4.59, "gap_type": "direct", "valence_top_at": "Γ", "conduction_bottom_at": "Γ", "least_direct_gap_eV": 4.59, "band_gap_with_spin_orbit_eV": 4.47, "least_direct_gap_with_spin_orbit_eV": 4.47}, "ground_state": {"method": "r²SCAN", "program": "our DFT code", "energy_above_hull_meV_per_atom": 0, "band_gap_eV": 3.85, "band_gap_with_spin_orbit_eV": 3.75, "magnetic_order": "none"}, "notes_on_the_results": {"notes": ["The remaining notes are on the crystal's structure and ground state.", "Only estimates put some other structures of this formula higher, so one may still be lower. They rest on stored DFT results in VASP's r²SCAN, shifted by a fit to the scale of our DFT code's r²SCAN. Only the shift depends on structures that a learned potential relaxed."]}, "run_times": {"this_property": ["Our DFT code, HSE06 single point with band energies (18 atoms, 16 k-points, bands at 1 k-point): 14 s on 32 vCPUs (Intel Xeon).", "Our DFT code, HSE06 single point (18 atoms, 16 k-points): 17 s on 16 vCPUs (Intel Xeon).", "Our DFT code, HSE06+SOC single point (18 atoms, 16 k-points): 26 min on 32 vCPUs (Intel Xeon).", "Together these used 14 vCPU-hours."]}}